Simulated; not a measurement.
{"material": "P2₁/c Bi₂O₃(010) on P6₃/mmc InGaO₃(0001)", "family": "junctions of semiconductors and insulators", "design": {"substrate": "InGaO3", "film": "Bi2O3", "fit": 1}, "method": "One abrupt interface between two stoichiometric slabs in vacuum, at 0 K, with the film strained to the substrate. Indices are on the axes of each space group's standard setting. Each crystal was relaxed beforehand in r²SCAN+rVV10 in VASP. The learned potential PET-MAD ranked its faces and endings, and with D3 chose the arrangement, and but for magnetic metals and some other magnets set the film's thinning and inner displacements and each slab's far face, which DFT holds as they are. r²SCAN+rVV10 in our DFT code (PAW, 480 eV, dipole correction) relaxed up to 6 Å on each side of the interface, and the same atoms of each slab alone, for up to three pairs of endings. The values are those of the pair with the highest work of separation less the cost of its two cuts, which is the potential's. Band edges are those of the unstrained bulk crystals in HSE06, plus any spin–orbit shift, lined up by the atoms' potentials in each slab's middle, and followed to the interface along any field there. The spin–orbit shifts of Bi₂O₃ are HSE06's own, on that build. They're how far the whole zone's edges move, against the mean potential, when the coupling is turned on. The spin–orbit shifts of InGaO₃ are from r²SCAN in VASP.", "check_against_measurements": {"summary": "The valence offsets were compared with published measurements on 103 pairs, whatever face was measured, and the conduction offsets on 40, many of them derived from measured gaps. They were 0.91 and 0.93 eV off (root mean square). Half of the valence offsets were within 0.38 eV, but 19 missed by over 1 eV, and the worst by 3.9 eV. Sorted afterwards, those with a face that is said to be made neutral by a partly filled plane, or with a warning of a field, did no better than predicting no change, and those with a gap of over 6 eV were about 1.2 eV off. The work and the dipole are unchecked. About a fifth of the library was added after this comparison: most of its magnets, ordered alloys and semimetals, every crystal of over 24 atoms, and those with Pr, Nd or a noble gas.", "properties": {"valence offset": {"bar": "missed, with a mean error in a change of 0.92 eV, against a bar of 0.35 and 1.76 for predicting no change", "least_change_taken_as_resolved": "0.95 eV"}, "conduction offset": {"bar": "missed, with a mean error in a change of 0.70 eV, against a bar of 0.35 and 1.42 for predicting no change", "least_change_taken_as_resolved": "0.95 eV"}}}, "warnings": ["Nothing tests how far the two crystals would react in time, or whether this interface could be grown. Other faces, endings or oxygen contents can give very different values."], "caution": "Some of these results are doubtful; see the notes after them.", "substrate": {"formula": "InGaO3", "space_group": "P6_3/mmc", "lattice_lengths_A": [3.322, 3.322, 12.027], "face": "(0001)", "cells_in_the_ending": 2, "outer_planes_before_relaxing": "GaO, O₂ at 2.0 Å", "on_the_relaxed_bare_face": "each element's outermost atom lies at a depth of 0.0 Å for O, 0.7 Å for Ga and 3.5 Å for In", "hse06_gap_eV": 3.29, "r2scan_rvv10_gap_without_spin_orbit_coupling_eV": 2.19, "spin_orbit_coupling_included": true, "bare_ionisation_energy_eV": 8.0, "bare_electron_affinity_eV": 4.71}, "film": {"formula": "Bi2O3", "space_group": "P2_1/c", "lattice_lengths_A": [5.869, 8.058, 7.445], "face": "(010)", "cells_in_the_ending": 1, "outer_planes_before_relaxing": "BiO, BiO₂ at 1.3 Å, BiO₂ at 2.0 Å", "on_the_relaxed_bare_face": "each element's outermost atom lies at a depth of 0.0 Å for O and 0.1 Å for Bi", "note": "The lattice lengths are the unstrained crystal's, and the bare levels the strained film's.", "hse06_gap_eV": 2.94, "r2scan_rvv10_gap_without_spin_orbit_coupling_eV": 2.6, "spin_orbit_coupling_included": true, "bare_ionisation_energy_eV": 5.74, "bare_electron_affinity_eV": 2.8}, "fit": "2 cells of Bi₂O₃(010) on 8 of InGaO₃(0001), with [100] along [01-10], in 76.4 Å² and 220 atoms; the film is strained by −1.8% and −3.4% in the plane and +2.6% along its normal", "values": {"valence_offset_eV": 1.95, "conduction_offset_eV": 1.61, "work_of_separation_J_per_m2": 0.98, "shortest_distance_across_A": 1.8, "interface_dipole_eV": -0.3, "alignment": "staggered (type II), with the lower conduction edge in InGaO₃ and the higher valence edge in Bi₂O₃"}, "standard_errors": {}, "definitions": {"valence_offset_eV": "The film's valence edge less the substrate's.", "conduction_offset_eV": "The film's conduction edge less the substrate's.", "work_of_separation_J_per_m2": "The energy to part the interface into two relaxed slabs, with the film still strained.", "shortest_distance_across_A": "The shortest distance between an atom of the substrate and one of the film.", "interface_dipole_eV": "How far joining raises the film's levels against the substrate's, from where a common vacuum level puts them."}, "search": ["the learned potential PET-MAD, with D3's dispersion, relaxed 32 placings, and has a work of separation of 1.01 J/m² for this one", "InGaO₃(0001) is made neutral by a partly filled outer plane, and ends, before relaxing and in 2 cells of its face, in GaO, O₂ at 2.0 Å", "Bi₂O₃ ends, before relaxing and in one cell of its face, in BiO, BiO₂ at 1.3 Å, BiO₂ at 2.0 Å"], "other_endings": [], "bonding": "shortest distance across 1.80 Å (O–Ga, the film's atom first); contacts within 1.17 times their covalent radii and 0.7 Å of both atoms' shortest: O–Ga 2.6 per nm² at 1.80–1.81 Å, O–In 1.3 per nm² at 2.19 Å, Bi–O 2.6 per nm² at 2.30–2.32 Å, Bi–Ga 1.3 per nm² at 3.07 Å", "structure": {"cell_A": [[-4.982, -2.877, 0.0], [6.643, -11.506, 0.0], [0.0, 0.0, 53.76]], "symbols": "Ga O O O In In O O Ga O Ga O O O In In O O Ga O Ga O O O In In O O O Ga Ga O O O In In O O Ga O Ga O O O In In O O Ga O Ga O O O In In O O O Ga Ga O O O In In O O Ga O Ga O O O In In O O Ga O Ga O O O In In O O O Ga Ga O O O In In O O Ga O Ga O O O In In O O Ga O Ga O O O In In O O O Ga O Bi O Bi O O Bi O Bi O O Bi O Bi O O Bi O Bi O O Bi O Bi O O Bi O Bi O O Bi O Bi O O Bi O Bi O O Bi O Bi O O Bi O Bi O O Bi O Bi O O Bi O Bi O O Bi O Bi O O Bi O Bi O O Bi O Bi O O Bi O Bi O O Bi O Bi O O Bi O Bi O O Bi O Bi O O Bi O Bi O", "substrate_atoms": 120, "positions_from_the_learned_potential_A": [[2.03, -10.34, 7.71], [1.26, -8.86, 7.01], [3.28, -7.69, 9.57], [1.7, -10.52, 9.49], [4.94, -8.65, 10.53], [1.69, -8.61, 10.69], [1.65, -6.72, 11.69], [0.01, -9.58, 11.62], [1.66, -6.71, 13.61], [4.98, -8.63, 13.61], [-0.0, -9.59, 13.61], [1.66, -8.63, 13.61], [1.66, -6.71, 15.57], [-0.0, -9.59, 15.57], [4.98, -8.63, 16.62], [1.66, -8.63, 16.62], [3.32, -7.67, 17.67], [1.66, -10.55, 17.67], [3.32, -7.67, 19.62], [4.98, -8.63, 19.62], [1.66, -10.55, 19.62], [1.66, -8.63, 19.62], [3.31, -7.7, 21.56], [1.7, -10.54, 21.64], [4.99, -8.65, 22.48], [1.72, -8.64, 22.76], [2.05, -6.76, 23.82], [-0.08, -9.55, 23.63], [4.12, -8.23, 26.02], [3.66, -6.84, 25.03], [0.37, -7.46, 7.71], [-0.4, -5.99, 7.01], [1.62, -4.82, 9.57], [0.04, -7.65, 9.49], [3.28, -5.78, 10.53], [0.03, -5.73, 10.69], [-0.01, -3.84, 11.69], [-1.65, -6.7, 11.62], [-0.0, -3.84, 13.61], [3.32, -5.75, 13.61], [-1.66, -6.71, 13.61], [-0.0, -5.75, 13.61], [-0.0, -3.84, 15.57], [-1.66, -6.71, 15.57], [3.32, -5.75, 16.62], [-0.0, -5.75, 16.62], [1.66, -4.79, 17.67], [-0.0, -7.67, 17.67], [1.66, -4.79, 19.62], [3.32, -5.75, 19.62], [-0.0, -7.67, 19.62], [-0.0, -5.75, 19.62], [1.63, -4.83, 21.6], [0.14, -7.58, 21.64], [-1.59, -8.57, 22.38], [0.09, -5.7, 22.86], [0.07, -3.67, 23.69], [-1.62, -6.68, 23.66], [-1.58, -8.32, 26.15], [-1.62, -6.57, 25.58], [-1.29, -4.58, 7.71], [-2.06, -3.11, 7.01], [-0.04, -1.94, 9.57], [-1.62, -4.77, 9.49], [1.62, -2.9, 10.53], [-1.63, -2.86, 10.69], [4.97, -12.47, 11.69], [-3.31, -3.83, 11.62], [-1.66, -0.96, 13.61], [1.66, -2.88, 13.61], [-3.32, -3.84, 13.61], [-1.66, -2.88, 13.61], [-1.66, -0.96, 15.57], [-3.32, -3.84, 15.57], [1.66, -2.88, 16.62], [-1.66, -2.88, 16.62], [-0.0, -1.92, 17.67], [-1.66, -4.79, 17.67], [-0.0, -1.92, 19.62], [1.66, -2.88, 19.62], [-1.66, -4.79, 19.62], [-1.66, -2.88, 19.62], [-0.05, -1.92, 21.54], [-1.57, -4.75, 21.62], [-3.3, -5.72, 22.36], [-1.73, -2.87, 22.67], [4.88, -12.52, 23.65], [-3.51, -4.04, 23.75], [-3.17, -5.89, 26.2], [0.62, -2.4, 25.01], [-2.95, -1.71, 7.71], [2.93, -11.74, 7.01], [4.94, -10.57, 9.57], [3.36, -13.4, 9.49], [6.6, -11.53, 10.53], [3.35, -11.49, 10.69], [3.31, -9.59, 11.69], [1.67, -12.46, 11.62], [3.32, -9.59, 13.61], [0.0, 0.0, 13.61], [1.66, -12.46, 13.61], [3.32, -11.51, 13.61], [3.32, -9.59, 15.57], [1.66, -12.46, 15.57], [0.0, 0.0, 16.62], [3.32, -11.51, 16.62], [4.98, -10.55, 17.67], [3.32, -13.42, 17.67], [4.98, -10.55, 19.62], [0.0, 0.0, 19.62], [3.32, -13.42, 19.62], [3.32, -11.51, 19.62], [4.96, -10.56, 21.55], [3.19, -13.47, 21.66], [6.53, -11.54, 22.73], [3.33, -11.55, 22.63], [3.38, -9.71, 23.76], [1.18, -12.58, 23.96], [-0.49, -1.69, 26.2], [4.67, -9.77, 25.24], [0.13, -10.67, 46.75], [3.02, -7.87, 46.65], [2.97, -9.7, 45.64], [4.17, -11.72, 45.52], [-0.01, -0.76, 45.33], [3.31, -6.76, 44.84], [0.96, -10.2, 44.87], [2.16, -12.14, 44.84], [2.1, -13.98, 43.63], [4.78, -11.14, 43.58], [1.94, -8.96, 42.61], [4.12, -8.88, 42.51], [-0.84, -9.93, 41.33], [3.91, -12.18, 41.36], [1.27, -11.71, 41.24], [3.8, -10.0, 40.73], [1.16, -9.52, 40.6], [5.91, -11.78, 40.63], [0.93, -12.81, 39.44], [3.15, -12.72, 39.31], [0.24, -10.56, 38.52], [3.01, -7.78, 38.39], [3.0, -9.63, 37.2], [4.07, -11.68, 37.22], [0.06, -0.65, 37.1], [3.35, -6.68, 36.58], [1.01, -10.03, 36.47], [2.07, -12.09, 36.51], [2.06, -13.93, 35.3], [4.83, -11.14, 35.18], [1.92, -8.98, 34.38], [4.14, -8.89, 34.26], [-0.84, -9.93, 33.06], [3.91, -12.18, 33.09], [1.27, -11.71, 32.97], [3.8, -10.0, 32.46], [1.15, -9.53, 32.35], [5.94, -11.77, 32.47], [1.0, -12.83, 31.15], [3.21, -12.54, 31.0], [0.25, -10.8, 30.23], [2.9, -7.93, 30.18], [2.87, -9.76, 29.12], [4.05, -11.62, 28.75], [0.12, -0.72, 28.69], [3.46, -6.75, 28.58], [0.8, -10.11, 28.27], [2.13, -12.14, 28.05], [2.17, -14.06, 26.89], [4.99, -10.8, 26.7], [-0.7, -3.48, 46.75], [-2.79, -3.56, 46.65], [-2.84, -5.39, 45.64], [-1.65, -7.41, 45.52], [0.82, -7.95, 45.33], [-2.51, -2.45, 44.84], [0.13, -3.01, 44.87], [1.33, -4.95, 44.84], [1.27, -6.79, 43.63], [-1.03, -6.82, 43.58], [-3.88, -4.64, 42.61], [-1.69, -4.56, 42.51], [-1.67, -2.74, 41.33], [-1.9, -7.87, 41.36], [0.44, -4.52, 41.24], [-2.02, -5.68, 40.73], [0.33, -2.33, 40.6], [0.1, -7.47, 40.63], [0.1, -5.62, 39.44], [2.32, -5.53, 39.31], [-0.59, -3.37, 38.52], [-2.8, -3.46, 38.39], [-2.81, -5.31, 37.2], [-1.75, -7.37, 37.22], [0.89, -7.84, 37.1], [-2.46, -2.36, 36.58], [0.18, -2.84, 36.47], [1.24, -4.9, 36.51], [1.23, -6.74, 35.3], [-0.99, -6.83, 35.18], [-3.89, -4.67, 34.38], [-1.68, -4.58, 34.26], [-1.67, -2.74, 33.06], [-1.9, -7.87, 33.09], [0.44, -4.52, 32.97], [-2.02, -5.68, 32.46], [0.3, -2.34, 32.29], [0.13, -7.46, 32.49], [0.06, -5.57, 31.16], [2.43, -5.31, 31.0], [-0.68, -3.54, 30.41], [-2.89, -3.49, 30.12], [-2.95, -5.47, 29.28], [-1.84, -7.37, 29.1], [0.86, -7.95, 28.98], [-2.33, -2.44, 28.39], [0.02, -2.92, 28.08], [1.24, -5.14, 28.45], [1.44, -6.72, 27.13], [-0.17, -5.7, 26.15]], "relaxed_positions_A": [[2.03, -10.34, 7.71], [1.26, -8.86, 7.01], [3.28, -7.69, 9.57], [1.7, -10.52, 9.49], [4.94, -8.65, 10.53], [1.69, -8.61, 10.69], [1.65, -6.72, 11.69], [0.01, -9.58, 11.62], [1.66, -6.71, 13.61], [4.98, -8.63, 13.61], [0.0, -9.59, 13.61], [1.66, -8.63, 13.61], [1.66, -6.71, 15.57], [0.0, -9.59, 15.57], [4.98, -8.63, 16.62], [1.66, -8.63, 16.62], [3.32, -7.67, 17.67], [1.66, -10.55, 17.67], [3.32, -7.67, 19.62], [4.98, -8.63, 19.62], [1.66, -10.55, 19.62], [1.66, -8.63, 19.62], [3.34, -7.71, 21.53], [1.72, -10.55, 21.61], [5.0, -8.65, 22.48], [1.74, -8.63, 22.71], [2.17, -6.8, 23.78], [-0.02, -9.55, 23.6], [4.16, -8.21, 25.99], [3.73, -6.81, 24.99], [0.37, -7.46, 7.71], [-0.4, -5.99, 7.01], [1.62, -4.82, 9.57], [0.04, -7.65, 9.49], [3.28, -5.78, 10.53], [0.03, -5.73, 10.69], [-0.01, -3.84, 11.69], [-1.65, -6.7, 11.62], [0.0, -3.84, 13.61], [3.32, -5.75, 13.61], [-1.66, -6.71, 13.61], [0.0, -5.75, 13.61], [0.0, -3.84, 15.57], [-1.66, -6.71, 15.57], [3.32, -5.75, 16.62], [0.0, -5.75, 16.62], [1.66, -4.79, 17.67], [0.0, -7.67, 17.67], [1.66, -4.79, 19.62], [3.32, -5.75, 19.62], [0.0, -7.67, 19.62], [0.0, -5.75, 19.62], [1.6, -4.86, 21.59], [0.16, -7.59, 21.62], [-1.57, -8.55, 22.32], [0.21, -5.71, 23.24], [0.12, -3.58, 23.71], [-1.72, -6.72, 23.56], [-1.53, -8.32, 26.14], [-1.59, -6.61, 25.46], [-1.29, -4.58, 7.71], [-2.06, -3.11, 7.01], [-0.04, -1.94, 9.57], [-1.62, -4.77, 9.49], [1.62, -2.9, 10.53], [-1.63, -2.86, 10.69], [4.97, -12.47, 11.69], [-3.31, -3.83, 11.62], [-1.66, -0.96, 13.61], [1.66, -2.88, 13.61], [-3.32, -3.84, 13.61], [-1.66, -2.88, 13.61], [-1.66, -0.96, 15.57], [-3.32, -3.84, 15.57], [1.66, -2.88, 16.62], [-1.66, -2.88, 16.62], [0.0, -1.92, 17.67], [-1.66, -4.79, 17.67], [0.0, -1.92, 19.62], [1.66, -2.88, 19.62], [-1.66, -4.79, 19.62], [-1.66, -2.88, 19.62], [-0.05, -1.91, 21.52], [-1.59, -4.72, 21.59], [-3.28, -5.73, 22.32], [-1.71, -2.89, 22.69], [4.89, -12.52, 23.64], [-3.46, -4.0, 23.74], [-2.98, -5.77, 26.19], [0.73, -2.34, 25.03], [-2.95, -1.71, 7.71], [2.93, -11.74, 7.01], [4.94, -10.57, 9.57], [3.36, -13.4, 9.49], [6.6, -11.53, 10.53], [3.35, -11.49, 10.69], [3.31, -9.59, 11.69], [1.67, -12.46, 11.62], [3.32, -9.59, 13.61], [0.0, 0.0, 13.61], [1.66, -12.46, 13.61], [3.32, -11.51, 13.61], [3.32, -9.59, 15.57], [1.66, -12.46, 15.57], [0.0, 0.0, 16.62], [3.32, -11.51, 16.62], [4.98, -10.55, 17.67], [3.32, -13.42, 17.67], [4.98, -10.55, 19.62], [0.0, 0.0, 19.62], [3.32, -13.42, 19.62], [3.32, -11.51, 19.62], [4.96, -10.56, 21.54], [3.2, -13.46, 21.63], [6.55, -11.55, 22.72], [3.33, -11.57, 22.64], [3.4, -9.71, 23.75], [1.23, -12.56, 23.94], [-0.45, -1.67, 26.17], [4.68, -9.76, 25.21], [0.06, -10.69, 46.69], [2.96, -7.89, 46.59], [2.91, -9.72, 45.58], [4.11, -11.74, 45.46], [-0.07, -0.77, 45.27], [3.25, -6.78, 44.78], [0.9, -10.21, 44.81], [2.1, -12.16, 44.78], [2.04, -14.0, 43.57], [4.72, -11.16, 43.52], [1.88, -8.97, 42.55], [4.06, -8.9, 42.45], [-0.9, -9.95, 41.27], [3.85, -12.2, 41.3], [1.21, -11.73, 41.18], [3.74, -10.01, 40.66], [1.1, -9.54, 40.54], [5.85, -11.8, 40.57], [0.87, -12.83, 39.38], [3.09, -12.74, 39.25], [0.18, -10.58, 38.46], [2.95, -7.79, 38.33], [2.94, -9.64, 37.14], [4.0, -11.7, 37.16], [0.0, -0.67, 37.04], [3.29, -6.69, 36.52], [0.95, -10.05, 36.41], [2.01, -12.11, 36.44], [2.0, -13.95, 35.24], [4.77, -11.16, 35.12], [1.86, -9.0, 34.32], [4.07, -8.91, 34.2], [-0.9, -9.95, 33.0], [3.85, -12.2, 33.03], [1.21, -11.73, 32.91], [3.74, -10.01, 32.39], [1.09, -9.54, 32.32], [5.88, -11.78, 32.4], [0.9, -12.85, 31.12], [3.14, -12.53, 30.92], [0.09, -10.77, 30.17], [2.83, -7.9, 30.19], [2.75, -9.75, 29.14], [3.93, -11.63, 28.82], [0.05, -0.71, 28.71], [3.31, -6.78, 28.49], [0.72, -10.12, 28.23], [2.03, -12.15, 28.1], [2.1, -14.04, 26.89], [4.94, -10.8, 26.66], [-0.77, -3.5, 46.69], [-2.85, -3.58, 46.59], [-2.9, -5.41, 45.58], [-1.71, -7.43, 45.46], [0.76, -7.96, 45.27], [-2.57, -2.47, 44.78], [0.07, -3.02, 44.81], [1.27, -4.97, 44.78], [1.21, -6.81, 43.57], [-1.09, -6.84, 43.52], [-3.94, -4.66, 42.55], [-1.76, -4.58, 42.45], [-1.73, -2.75, 41.27], [-1.96, -7.89, 41.3], [0.38, -4.54, 41.18], [-2.08, -5.7, 40.66], [0.27, -2.35, 40.54], [0.03, -7.49, 40.57], [0.04, -5.64, 39.38], [2.26, -5.55, 39.25], [-0.65, -3.39, 38.46], [-2.86, -3.48, 38.33], [-2.87, -5.33, 37.14], [-1.81, -7.38, 37.16], [0.83, -7.86, 37.04], [-2.52, -2.38, 36.52], [0.12, -2.85, 36.41], [1.17, -4.92, 36.44], [1.17, -6.76, 35.24], [-1.05, -6.85, 35.12], [-3.95, -4.68, 34.32], [-1.74, -4.6, 34.2], [-1.73, -2.75, 33.0], [-1.96, -7.89, 33.03], [0.38, -4.54, 32.91], [-2.08, -5.7, 32.39], [0.26, -2.36, 32.27], [0.07, -7.46, 32.43], [-0.03, -5.61, 31.12], [2.35, -5.31, 30.88], [-0.77, -3.56, 30.33], [-2.95, -3.5, 30.14], [-3.09, -5.49, 29.31], [-1.99, -7.34, 28.98], [0.77, -7.95, 28.9], [-2.41, -2.42, 28.4], [-0.12, -2.86, 28.11], [1.12, -5.16, 28.25], [1.5, -6.83, 27.1], [0.07, -5.88, 25.42]], "largest_force_eV_per_A": 0.052}, "notes_on_the_results": {"warnings": ["InGaO₃'s bare levels, and so the dipole, are those of its partly filled plane, and may be far from a real surface's. So may the line-up, where the crystals hardly bond.", "The joined cell has rearranged, moving an atom of Ga in InGaO₃ by 2.0 Å and an atom of O in Bi₂O₃ by 2.0 Å, and another search could end elsewhere.", "The crystals have begun to react or mix, and the values include that. These atoms have lost at least half of their shortest bonds to their own crystal, and are bonded to the other: 1 O of InGaO₃ (from Ga to Bi) and 1 O of Bi₂O₃ (from Bi to Ga).", "The comparison with measurements had no search of the whole zone, and took every spin–orbit shift from r²SCAN, so it doesn't test how the edges of Bi₂O₃ are found here."]}, "run_times": ["structure search with the learned potential PET-MAD and D3 (220 atoms): 919 s on 16 vCPUs (AMD EPYC).", "r²SCAN+rVV10 potentials and edges of a bulk crystal in our DFT code, 2 runs (10 to 20 atoms): 6 to 8 s each on 16 vCPUs (AMD EPYC).", "HSE06 band edges of a bulk crystal in our DFT code (10 atoms): 8 s on 16 vCPUs (AMD EPYC).", "HSE06 band edges of a bulk crystal in our DFT code (20 atoms): 19 s on 60 vCPUs (Intel Xeon).", "r²SCAN+rVV10 relaxation of a slab in our DFT code, 3 runs (100 to 220 atoms): 120 to 1,188 s each on 16 vCPUs (AMD EPYC).", "r²SCAN+rVV10 single point of a slab in our DFT code, 3 runs (100 to 220 atoms): 50 to 265 s each on 16 vCPUs (AMD EPYC).", "HSE06 band edges of InGaO₃, at listed points and over the zone, in our DFT code (10 atoms): 13 s on 16 vCPUs (AMD EPYC).", "HSE06 band edges of Bi₂O₃, at listed points and over the zone, in our DFT code (20 atoms): 18 s on 16 vCPUs (AMD EPYC).", "HSE06 band edges of Bi₂O₃ over the zone, without and with spin–orbit coupling, each started from r²SCAN, in our DFT code (20 atoms): 169 s on 16 vCPUs (Intel Xeon)."]}